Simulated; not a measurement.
{"property": "nucleation of a metal on a surface: a small cluster, flat against heaped", "metal": "Rh", "atoms": 5, "substrate": "bare α-MoO₃(010)", "series": ["Rh clusters on bare α-MoO₃(010), by the number of atoms", "Clusters of 5 atoms on bare α-MoO₃(010), by the metal", "Clusters of 5 Rh atoms, by the substrate"], "slab": "The slab was cut from the bulk crystal, with one double layer of octahedra, of which the lower Mo and two in three of their O are held. Its cell has 72 atoms. The face's indices are those of the setting Pbnm. The slab is one sheet. A metal can give electrons to this oxide's low empty band. Its energies would then depend more on the cell, the k-mesh and any self-trapping, which weren't tested here.", "method": "Plane-wave PAW DFT, with a dipole correction, a 2×2 k-mesh shifted off Γ and 0.03 eV of Gaussian smearing, from which the energies are extrapolated to none. r²SCAN+rVV10 (cutoff 570 eV) chose the structures. PBEsol (510 eV) and rev-vdW-DF2 (510 eV) relaxed those again wherever they give a value, with no wider search. All are on r²SCAN+rVV10's lattice. In the DFT code each final energy had a search for lower electronic states with collinear spins, which doesn't try every magnetic order. There is no spin–orbit, zero-point or thermal term, and no vibrations were calculated. The free atom is in each method's lowest state, which needn't be the real atom's.", "search": "The learned potentials PET-MAD-S v1.6.0 and PET-OMat-S v1.0.0 (with D3) and a third one relaxed 490 random, grown and altered starts, and any that split or came within 4.3 Å of its periodic image was dropped. r²SCAN+rVV10 at 450 eV on a 1×1 k-mesh shifted off Γ began to relax 25 of their low structures, and went on with 8, of which 2 had the full settings. A potential also chose some of the relaxations' steps, but every structure here ends on DFT's own forces (at most 0.06 eV/Å, or 0.08 in the other relaxed methods).", "definitions": "A cluster is heaped if an atom sits on top of others, or stands over 1.2 Å above one and clearly further from the slab, so an upright one counts. Any other is called flat, and can be tilted, puckered or even three-dimensional. Either may be a saddle. One under which a bond of the slab has parted counts apart, as reacted. Reactions, alloying and defects weren't searched for. But for their difference, the energies are of the lower of flat and heaped, and a positive binding is a gain.", "known_errors": "This method missed our own marks against measurements. In r²SCAN+rVV10, dimers' binding on metals had a median error of 47% (0.09 eV; always guessing the measured median gives 34%), too strong in 6 of 14, with the right sign in 10 of 11 changes over 0.1 eV. Lone atoms' binding, nearly all on metals, had a median error of 26% (0.53 eV; always guessing the measured median gives 15%), too strong in 21 of 26, with the right sign in 48 of 62 changes over 0.1 eV. Whether the flat cluster of six is the lower gave the observed wetting in 50 of 59 pairs, and wrongly said 'wets' in 9 and 'does not wet' in 0, while guessing that metals alone are wetted gets 50. No nitride, silica or passivated face was among these. A search of twice the effort from another seed, on 25 random pairs of this sort, ended over 0.1 eV lower for 8 of 129 structures and as much higher for 1 (by at most 1.2 eV, or 11% of that one's binding against free atoms). It found 6 forms that the first hadn't, and missed 3. With a denser mesh (and a metal one layer thicker) or a wider sheet, the binding per atom of 12 clusters of four against free atoms moved by at most 0.09 eV (2%). Heaped less flat moved by at most 0.11 eV (10% of its mean size), but for one case whose new search missed the lowest heap, by 2.0 eV.", "doubts": ["Some of these results are doubtful; see the notes after them."], "note": "Its heaped form reaches 1.9 Å deeper than the flat one, into the surface or a hollow of it, and so isn't a mound on top.", "energies_eV": {"heaped less flat, for the whole cluster (positive if flat is lower)": {"r²SCAN+rVV10": -0.41, "PBEsol": -0.36, "rev-vdW-DF2": -0.32}, "binding per atom, against lone adatoms": {"r²SCAN+rVV10": 0.38, "PBEsol": 0.58, "rev-vdW-DF2": 0.48}, "binding of the last atom, against a lone adatom": {"r²SCAN+rVV10": 0.4, "PBEsol": 0.79, "rev-vdW-DF2": 0.65}, "energy per atom over the bulk metal": {"r²SCAN+rVV10": 1.92, "PBEsol": 1.87, "rev-vdW-DF2": 1.87}, "binding per atom, against free atoms": {"r²SCAN+rVV10": 3.87, "PBEsol": 4.8, "rev-vdW-DF2": 4.24}, "binding against two clusters, of 3 and 2 atoms": {"r²SCAN+rVV10": 0.74, "PBEsol": 1.01, "rev-vdW-DF2": 0.76}}, "agreement_on_the_sign": {"heaped less flat, for the whole cluster (positive if flat is lower)": "all 3 methods agree", "binding per atom, against lone adatoms": "all 3 methods agree"}, "structures_in_r²SCAN+rVV10": {"surface_cell_ang": [[11.04, 0.0], [0.0, 11.71]], "flat": {"shape": "planar", "raised_atoms": 0, "distances_between_neighbours_ang": [2.54, 2.56, 2.59, 2.71, 2.77, 2.97], "each_atom's_nearest_in_the_slab_ang": ["O 1.96, O 1.98, O 2.00", "O 2.05, O 2.13", "O 1.93, O 2.05", "O 1.95, O 2.05", "O 1.98, O 2.03"], "heights_over_the_clean_slab's_highest_atom_but_H_ang": [0.0, 0.16, 0.35, 0.44, 0.27], "largest_move_of_a_slab_atom_but_H_ang": 0.99, "bader_charge_e": 2.47, "atoms'_Hirshfeld_moments_muB": [0.2, 1.1, 0.6, 0.2, 0.6], "moment_of_the_cell_muB": 3.0, "highest_filled_and_lowest_empty_level_on_the_mesh_from_the_vacuum_eV": [-5.65, -5.24], "binding_within_the_cluster_lifted_off_and_frozen_eV": 9.65, "binding_of_that_frozen_cluster_to_the_slab_eV": 9.29, "distance_to_its_periodic_image_ang": 6.0, "atoms_from_its_middle_ang": ["Rh -2.99 0.06 -0.24", "Rh -0.25 0.47 -0.09", "Rh 2.12 -0.56 0.10", "Rh -0.87 -1.97 0.20", "Rh 1.99 2.00 0.03"], "nearest_slab_atoms_ang": ["O 1.04 -2.13 -0.17", "O -3.51 0.27 -2.12", "O 3.96 2.08 -0.12", "O -2.90 -1.91 -0.13", "O -3.28 2.05 -0.27", "O 0.03 2.50 -0.06", "O 3.98 -1.41 -0.10", "O 0.22 0.23 -2.15", "Mo 0.25 -1.88 -1.98", "Mo -3.40 -1.69 -1.94", "Mo 0.27 2.18 -1.93", "Mo 3.82 2.40 -1.88", "O 2.07 2.18 -2.66", "Mo 3.87 -1.42 -1.86", "O -1.61 -1.70 -2.59", "O 2.12 -1.74 -2.57", "Mo -3.46 2.43 -1.98", "O 3.93 0.31 -2.23", "O 0.21 -3.65 -2.19", "O -1.63 2.26 -2.47"]}, "heaped": {"shape": "three-dimensional", "raised_atoms": 1, "distances_between_neighbours_ang": [2.56, 2.57, 2.57, 2.6, 2.73, 3.14], "each_atom's_nearest_in_the_slab_ang": ["O 1.97, O 1.99, O 2.00, O 2.01", "O 1.96, O 1.98", "O 2.01, O 2.01", "O 1.98, O 1.99", "O 1.95, O 2.00"], "heights_over_the_clean_slab's_highest_atom_but_H_ang": [-1.85, 0.33, 0.37, 0.32, 0.34], "largest_move_of_a_slab_atom_but_H_ang": 0.47, "bader_charge_e": 2.4, "atoms'_Hirshfeld_moments_muB": [0.1, 0.0, 0.0, 0.0, 0.0], "moment_of_the_cell_muB": 1.0, "highest_filled_and_lowest_empty_level_on_the_mesh_from_the_vacuum_eV": [-5.8, -5.5], "binding_within_the_cluster_lifted_off_and_frozen_eV": 9.79, "binding_of_that_frozen_cluster_to_the_slab_eV": 9.57, "distance_to_its_periodic_image_ang": 5.8, "atoms_from_its_middle_ang": ["Rh 2.94 -0.08 -1.75", "Rh 1.31 -0.01 0.43", "Rh -0.74 -1.54 0.47", "Rh -0.74 1.60 0.42", "Rh -2.77 0.03 0.44"], "nearest_slab_atoms_ang": ["O -2.71 -1.92 0.35", "O 1.22 -1.97 0.42", "O 4.91 0.01 -1.62", "O 1.21 1.97 0.42", "O -2.68 2.03 0.37", "O 1.00 0.10 -2.19", "O 2.98 -2.07 -1.87", "O 2.99 1.93 -1.88", "O 2.99 -0.04 -4.25", "Mo -2.46 -1.52 -1.53", "Mo 1.00 -1.70 -1.46", "Mo 0.98 2.15 -1.46", "O -2.49 0.13 -2.19", "Mo -2.47 2.16 -1.50", "O -0.72 2.02 -2.29", "O -0.73 -1.89 -2.28", "Mo 4.94 -2.04 -1.38", "Mo 4.93 2.14 -1.41", "Mo 2.99 1.70 -4.47", "O 1.18 -1.95 -3.89", "O 4.82 -1.93 -3.87"]}}, "lone_adatom": {"binding_against_the_free_atom_eV": {"r²SCAN+rVV10": 3.49, "PBEsol": 4.23, "rev-vdW-DF2": 3.76}, "in_r²SCAN+rVV10": {"each_atom's_nearest_in_the_slab_ang": ["O 1.94, O 1.94"], "heights_over_the_clean_slab's_highest_atom_but_H_ang": [0.2], "largest_move_of_a_slab_atom_but_H_ang": 0.25, "bader_charge_e": 0.61, "atoms'_Hirshfeld_moments_muB": [0.9], "moment_of_the_cell_muB": 1.0, "highest_filled_and_lowest_empty_level_on_the_mesh_from_the_vacuum_eV": [-7.09, -6.12]}}, "free_atom's_unpaired_electrons": {"r²SCAN+rVV10": 3.0, "PBEsol": 3.0, "rev-vdW-DF2": 3.0, "HSE06+D3(BJ)": 3.0}, "bulk_metal_cohesive_energy_eV": {"r²SCAN+rVV10": 5.79, "PBEsol": 6.67, "rev-vdW-DF2": 6.11}, "clean_slab_in_r²SCAN+rVV10": {"band_edges_from_the_vacuum_on_a_2x2_mesh_through_Gamma_eV": [-8.91, -6.58]}, "other_runs": "Those of the lone adatom, the clean slab and the other references are in this pair's record of two atoms, and each smaller cluster's in its own.", "notes_on_the_results": {"doubts": ["An atom of the heaped cluster of 4 lies 1.8 Å below the slab's highest atom but H, and so in the surface or a hollow of it.", "An atom of the heaped cluster lies 1.9 Å below the slab's highest atom but H, and so in the surface or a hollow of it.", "The lowest clusters of 2 and 3 lie at another depth than this size's, by over 1.5 Å. So a binding that counts from such a one includes a change of place, and can be large and of either sign.", "The program questioned the state or energy of the lone adatom in HSE06+D3(BJ) (dispersion_reference_change), the flat cluster of 4 in HSE06+D3(BJ) (dispersion_reference_change), the heaped cluster of 4 in HSE06+D3(BJ) (dispersion_reference_change) and the clean slab in HSE06+D3(BJ) (dispersion_reference_change)."]}, "run_times": ["relaxations with a learned potential, and not DFT, 5 runs (77 atoms): 1 to 16 s each on one shared H100.", "search for a cluster's structures on the learned potential PET-MAD-S v1.6.0 (77 atoms): 814 s on 8 vCPUs (AMD EPYC).", "search for a cluster's structures on the learned potential PET-OMat-S v1.0.0 (77 atoms): 647 s on 8 vCPUs (AMD EPYC).", "r²SCAN+rVV10 points of a first look at a cluster, in the DFT code, 12 runs (77 atoms): 141 to 671 s each on 8 vCPUs (AMD EPYC, AMD EPYC 9755, Intel Xeon).", "r²SCAN+rVV10 points of a first look at a cluster (first steps chosen on PET-MAD-S v1.6.0, corrected to them), in the DFT code, 5 runs (77 atoms): 275 to 1,661 s each on 8 vCPUs (AMD EPYC 9755, Intel Xeon).", "r²SCAN+rVV10 points of a first look at a cluster (first steps chosen on PET-OMat-S v1.0.0, corrected to them), in the DFT code, 8 runs (77 atoms): 178 to 1,220 s each on 8 vCPUs (AMD EPYC, AMD EPYC 9755, Intel Xeon).", "r²SCAN+rVV10 points that relax a cluster (first steps chosen on PET-MAD-S v1.6.0, corrected to them), in the DFT code, 3 runs (77 atoms): 466 to 719 s each on 8 vCPUs (AMD EPYC).", "r²SCAN+rVV10 points that relax a cluster (first steps chosen on PET-OMat-S v1.0.0, corrected to them), in the DFT code, 5 runs (77 atoms): 978 to 2,582 s each on 8 vCPUs (AMD EPYC, AMD EPYC 9755, Intel Xeon).", "r²SCAN+rVV10 points that relax a cluster, with the search for lower states (first steps chosen on PET-MAD-S v1.6.0, corrected to them), in the DFT code, 2 runs (77 atoms): 912 to 1,754 s each on 16 vCPUs (AMD EPYC 9755, Intel Xeon 6975P-C).", "PBEsol points that relax a cluster, with the search for lower states (first steps chosen on PET-MAD-S v1.6.0, corrected to them), in the DFT code, 2 runs (77 atoms): 984 to 1,149 s each on 16 vCPUs (Intel Xeon, Intel Xeon 6975P-C).", "rev-vdW-DF2 points that relax a cluster, with the search for lower states (first steps chosen on PET-MAD-S v1.6.0, corrected to them), in the DFT code, 2 runs (77 atoms): 812 to 1,124 s each on 16 vCPUs (Intel Xeon).", "rev-vdW-DF2 points that relax a cluster, with the search for lower states, in the DFT code (77 atoms): 368 s on 16 vCPUs (Intel Xeon).", "r²SCAN+rVV10 single points of a cluster lifted off its slab, with the search for lower states, in the DFT code, 2 runs (5 atoms): 1,835 to 2,857 s each on 8 vCPUs (Intel Xeon)."]}